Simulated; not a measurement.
{"property": "ideal shear strength", "host": "WC", "host_structure": "WC-type", "load": "shear on (0 0 0 1) along [2 -1 -1 0]", "series": ["Ideal strengths of WC-type WC", "The ideal strength of WC-type crystals in shear on (0 0 0 1) along [2 -1 -1 0]"], "definition": "The crystal's (0 0 0 1) planes, whose normal is z, are sheared evenly towards [2 -1 -1 0], which is x, with its atoms and the other five stresses relaxed. The ideal strength is the first peak of the true stress against the engineering strain, along a path that keeps the cell's periodicity and the symmetry that the load leaves. It is an upper bound for a crystal with no defects, and real ones usually fail far below it.", "method": "r²SCAN, PBEsol and RPBE each relaxed the crystal and followed its own path, in VASP 6.6.1 (a patched build), in a cell of 2 atoms with 9,261 k-points and Methfessel–Paxton smearing of 0.2 eV. All values are from plane waves to 600 eV and the PAW datasets W_sv_GW and C_GW_new. Stresses were corrected for the basis's Pulay stress. An optimiser of ours relaxed whatever the load's symmetry leaves free, until what was left should change the stress by about 1% or 0.02 GPa, though a point, even the peak, can be some 6% high where the crystal is about to give way. The highest point was then nudged, within that symmetry, and relaxed again more tightly. A fall of under 2% or 0.12 GPa isn't counted as a peak. The peak is the highest calculated point, so its strain can be off by half a step, and its stress can be about 2% low. The runs had no spin, and at the highest stress a start from parallel moments found no lower state. r²SCAN's path was tested near its highest stress, and further back if it was unstable there. The test took the phonons by finite displacements (Phonopy), at the 16 wavevectors of a supercell of 32 atoms with 216 k-points, and long waves in every direction from the elastic constants under that stress. It misses instabilities at other wavevectors, and any that has healed by that strain. Wavevectors are in the conventional cell's reciprocal vectors. There is no spin–orbit coupling, zero-point motion or temperature.", "known_errors": "On the cases calculated so far, the main method missed its check against published measurements, most of them taken from abstracts or at second hand: a crystal's lowest limit in shear differed from the stress at an indenter's first pop-in by 38% (1.9 GPa) at the median of 22 crystals, and was the higher in 12, and the order was right in 83% of the pairs whose measurements differ by over 30%. In a sample of cases, a finer k-mesh with less smearing moved most peaks by under 1%, but several metals' by up to 7%. Where a curve pauses, the mesh can also decide whether that pause counts as the first peak, and so change the value severalfold. Single points in a second code, our DFT code, on the same structures gave most peak stresses within 2%, and all over 1 GPa within 6%. A metal's first slope is less certain than its peak. ", "peak_stress_GPa": {"r2SCAN": 46.2, "PBEsol": 46.1, "RPBE": 41.5}, "agreement": "The methods span 4.7 GPa, or 11% of their mean size.", "strain_at_the_peak_percent": {"r2SCAN": 24.5, "PBEsol": 23.0, "RPBE": 22.9}, "how_the_path_ends": {"r2SCAN, PBEsol and RPBE": "The stress passes through a smooth peak."}, "earlier_instability": "In r²SCAN the path becomes unstable at about 16.9% strain and 42.0 GPa, which is 91% of its highest stress, by a long elastic wave that runs along about (0, -1, 0) in x, y and z and moves the atoms along (-0.7, 0, -0.7). Beyond that the crystal would leave this path. It may fail there, or turn into a less symmetric form that carries more, which wasn't followed.", "peak_stress_over_modulus_under_this_load_r2SCAN": 0.145, "unstrained_crystal": {"space_group": "P-6m2 (187)", "conventional_cell_to_which_the_indices_refer": {"r2SCAN": {"a_ang": 2.912, "c_ang": 2.836, "gamma": 120.0}, "PBEsol": {"a_ang": 2.899, "c_ang": 2.828, "gamma": 120.0}, "RPBE": {"a_ang": 2.933, "c_ang": 2.857, "gamma": 120.0}}, "modulus_under_this_load_from_the_elastic_constants_r2SCAN_GPa": 318, "the_same_from_a_parabola_through_the_path's_first_three_points_r2SCAN_GPa": 319, "structure_r2SCAN": {"cell_ang": [[2.912, 0.0, 0.0], [-1.456, 2.522, 0.0], [0.0, 0.0, 2.836]], "atoms_ang": ["W 0.000 0.000 0.000", "C 0.000 1.681 1.418"]}}, "path_r2SCAN": {"columns": ["strain_percent", "stress_GPa", "energy_meV_per_atom", "volume_change_percent", "strain_along_z_percent", "the_W–C_bond_that_stretches_most_ang"], "rows": ["0.0 | 0.0 | 0.0 | 0.0 | 0.0 | 2.199", "1.4 | 4.44 | 2.0 | 0.0 | 0.0 | 2.213", "3.5 | 11.0 | 12.6 | 0.1 | 0.0 | 2.234", "7.0 | 21.4 | 49.6 | 0.4 | 0.2 | 2.272", "10.5 | 30.7 | 109.1 | 0.8 | 0.4 | 2.314", "14.0 | 38.0 | 187.7 | 1.4 | 0.7 | 2.359", "17.5 | 42.9 | 280.1 | 2.1 | 0.9 | 2.406", "21.0 | 45.4 | 380.8 | 3.0 | 1.2 | 2.455", "24.5 | 46.2 | 484.9 | 3.8 | 1.4 | 2.506", "26.2 | 45.2 | 536.6 | 4.3 | 1.5 | 2.532", "28.0 | 43.0 | 584.8 | 4.8 | 1.6 | 2.559"]}, "tests_of_stability_r2SCAN": {"columns": ["strain_percent", "lowest_phonon", "stiffness_of_the_softest_long_wave_GPa"], "rows": ["14.0 | 3.85 THz at q = (0, 0.5, 0) | 143.5", "17.5 | 2.14 THz at q = (0, 0.5, 0) | -31.7", "21.0 | 3.65i THz at q = (0, 0.5, 0) | -1111.1"]}, "path_PBEsol_strain_percent_and_stress_GPa": "0.0 0.0; 1.4 4.49; 3.5 11.1; 7.0 21.6; 10.5 30.9; 14.0 38.3; 17.5 43.0; 21.0 45.4; 23.0 46.1; 24.5 45.8; 26.2 44.4; 28.0 41.9", "path_RPBE_strain_percent_and_stress_GPa": "0.0 0.0; 1.4 4.08; 3.5 10.1; 7.0 19.7; 10.5 28.1; 14.0 34.7; 17.5 39.0; 21.0 41.0; 22.9 41.5; 24.5 41.2; 26.2 39.9; 28.0 37.5", "at_the_highest_stress_r2SCAN": {"space_group": "C2 (5)", "stresses_xx_yy_zz_yz_xz_xy_GPa_tension_positive": [-0.02, 0.0, 0.02, 0.0, 46.2, 0.0], "bonds_in_the_cell_with_their_lengths_unstrained_and_here_ang": ["2 W–C: 2.20 to 2.51", "2 W–C: 2.20 to 2.18", "2 W–C: 2.20 to 2.06"], "structure": {"cell_ang": [[2.947, 0.0, 0.0], [-1.473, 2.551, 0.0], [0.695, 0.0, 2.876]], "atoms_ang": ["W 0.000 0.048 0.000", "C 0.347 1.652 1.438"]}}, "run_times": ["r²SCAN relaxation of the crystal, in VASP (2 atoms): 256 s on 16 vCPUs (AMD EPYC).", "r²SCAN relaxations along the path, in VASP, 2 runs (2 atoms): 644 to 1,219 s each on 16 vCPUs (AMD EPYC).", "r²SCAN single point at the peak, and a trial of moments, in VASP (2 atoms): 450 s on 16 vCPUs (AMD EPYC).", "r²SCAN phonons and stiffness of the unstrained crystal, in VASP (32 atoms): 1,684 s on 32 vCPUs (Intel Xeon).", "r²SCAN phonons and stiffness of the strained crystal, in VASP, 3 runs (32 atoms): 6,697 to 7,497 s each on 32 vCPUs (AMD EPYC).", "PBEsol relaxation of the crystal, in VASP (2 atoms): 64 s on 16 vCPUs (AMD EPYC).", "PBEsol relaxations along the path, in VASP (2 atoms): 1,040 s on 16 vCPUs (Intel Xeon).", "RPBE relaxation of the crystal, in VASP (2 atoms): 47 s on 16 vCPUs (AMD EPYC).", "RPBE relaxations along the path, in VASP (2 atoms): 749 s on 16 vCPUs (AMD EPYC)."]}